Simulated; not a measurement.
{"formula": "Nb12RuAu3", "space_group": "Pmmm", "property": "plasma frequency and Fermi velocity", "method": {"name": "r²SCAN", "program": "The DFT code and BoltzTraP2 26.3.1", "known_error": "In our tests on 28 metals, its plasma frequencies missed the measured ones by 13% in the median and were mostly too high, most of all in the magnets Fe and FeSn, at 1.7 and 2.6 times the measured."}, "notes": ["BoltzTraP2 interpolated the bands from 2197 irreducible k-points. The sums over the Fermi surface are at 300 K, without spin–orbit coupling. The plasma frequency is Drude's, unscreened. All electrons are taken to have one mean free path λ, which isn't calculated. Correlations that make electrons heavier are left out."], "values": {"plasma_frequency_eV": 2.54, "rms_fermi_velocity_1e5_m_per_s": 1.93, "resistivity_times_mean_free_path_1e-16_ohm_m2": 16.8, "lowest_plasma_frequency_eV": 2.45, "highest_plasma_frequency_eV": 2.67, "resistivity_times_mean_free_path_along_best_axis_1e-16_ohm_m2": 16.1, "resistivity_times_mean_free_path_along_worst_axis_1e-16_ohm_m2": 18.2}, "structure": {"cell": {"a": 5.195, "b": 5.202, "c": 10.4}, "sites": [["Nb", "2i", 0.2562, 0, 0], ["Nb", "2j", 0.2497, 0, 0.5], ["Nb", "2r", 0, 0.5, 0.1213], ["Nb", "2r", 0, 0.5, 0.3744], ["Nb", "4v", 0.5, 0.2544, 0.2455], ["Ru", "1f", 0.5, 0.5, 0], ["Au", "1h", 0.5, 0.5, 0.5], ["Au", "2q", 0, 0, 0.2491]], "relaxed_in": "r²SCAN", "starting_structure": "a guess, made by putting other elements into another crystal's structure, and relaxing or resizing it with learned potentials"}, "ground_state": {"method": "r²SCAN", "program": "dft", "energy_above_hull_meV_per_atom": 2, "magnetic_order": "none"}, "notes_on_the_results": {"notes": ["The plasma frequency is 2.67 eV along a, 2.50 along c and 2.45 along b, with a root mean square of 2.54. On their own k-mesh, these sums have 1.16 states per eV and atom at the Fermi level.", "The resistivity times λ is 16.1 × 10⁻¹⁶ Ω m² along a, 16.3 along c and 18.2 along b, with a harmonic mean of 16.8."]}, "run_times": {"this_property": ["r²SCAN single point with band energies, 11 runs (16 atoms, 180 k-points): from 18 s (bands at 64 k-points) to 89 s (bands at 855 k-points) on 16 vCPUs (AMD EPYC), summing to 8.8 min.", "BoltzTraP2, band interpolation and Boltzmann transport, 5 runs (16 atoms): from 3 s (12 bands, 64 irreducible k-points) to 26 s (13 bands, 2,197 irreducible k-points) on 4 vCPUs (Intel Xeon), summing to 41 s.", "Together these used 2.4 vCPU-hours."]}}